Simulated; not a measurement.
{"material": "Fm-3m ScS(100) on Fddd BaAu₂P₄(111)", "family": "metals on semiconductors and insulators", "design": {"substrate": "BaAu2P4", "film": "ScS", "fit": 1}, "method": "One abrupt interface between two stoichiometric slabs in vacuum, at 0 K, with the film strained to the substrate. Indices are on the axes of each space group's standard setting. Each crystal was relaxed beforehand in r²SCAN+rVV10 in VASP. The learned potential PET-MAD ranked its faces and endings, and with D3 chose the arrangement, and but for magnetic metals and some other magnets set the film's thinning and inner displacements and each slab's far face, which DFT holds as they are. r²SCAN+rVV10 in our DFT code (PAW, 480 eV, dipole correction) relaxed up to 6 Å on each side of the interface, and the same atoms of each slab alone, for up to three pairs of endings. The values are those of the pair with the highest work of separation less the cost of its two cuts, which is the potential's less what the bare slabs gain in DFT. Band edges are those of the unstrained bulk crystals in HSE06, plus any spin–orbit shift from r²SCAN in VASP, lined up by the atoms' potentials in each slab's middle, and followed to the interface along any field there.", "check_against_measurements": {"summary": "The barriers were compared with published measurements on 249 pairs, whatever face was measured and with a pair's two barriers related by its measured gap, and were 0.45 eV off for electrons and 0.53 for holes (root mean square), with the largest misses on wide gaps. Their differences between two substrates under one metal beat predicting none, though for electrons only narrowly without the gaps of over 5 eV, but those between two metals on one substrate didn't: they were 0.44 eV off against 0.38, though 70% of those measured at 0.2 eV or more had the right sign. The works were compared with those of 62 pairs, mostly from liquid drops on ceramics or glass and then raised by 28% (the median by which the solid metals' calculated surface energies exceed their liquids' measured surface tensions), and were 0.76 J/m² too high on average, most of all on nitrides, SiC and diamond, and their differences were worse than predicting none (1.04 against 0.54 J/m²). The dipole is unchecked. Where two metals' barriers were calculated to differ by 0.65 eV or more, the measured difference was typically a third of that, so a ranking of metals is the calculation's, and may not hold in real contacts. The 25 electron barriers that were calculated at 0.6 eV or less, with 1.5 eV or more for holes, were 0.5 eV too low on average. About a fifth of the library was added after this comparison: most of its magnets, ordered alloys and semimetals, every crystal of over 24 atoms, and those with Pr, Nd or a noble gas. Eleven electron barriers with those metals, seven of them Cr's, were then 0.77 eV off, or 0.43 without Cr on BN, which was 2.2 eV too low. Three more were stopped unfinished.", "properties": {"electron barrier": {"bar": "missed, with an error in a change of substrate of 0.63 eV, against a bar of 0.40 and 1.31 for predicting no change", "least_change_taken_as_resolved": "0.65 eV"}, "hole barrier": {"bar": "missed, with an error in a change of substrate of 0.80 eV, against a bar of 0.40 and 1.71 for predicting no change", "least_change_taken_as_resolved": "0.8 eV"}}, "failed": {"a barrier's change between two metals on one substrate": "an error of 0.44 eV, against a bar of 0.40 and 0.38 for predicting no change", "work of separation": "an error in a change of 1.04 J/m², against a bar of 0.45 and 0.54 for predicting no change"}}, "warnings": ["Nothing tests how far the two crystals would react in time, or whether this interface could be grown. Other faces, endings or oxygen contents can give very different values."], "caution": "Some of these results are doubtful; see the notes after them.", "substrate": {"formula": "BaAu2P4", "space_group": "Fddd", "lattice_lengths_A": [6.518, 8.895, 21.862], "face": "(111)", "cells_in_the_ending": 1, "outer_planes_before_relaxing": "Au, BaP at 0.4 Å, Au at 1.3 Å, P at 1.8 Å", "on_the_relaxed_bare_face": "each element's outermost atom lies at a depth of 0.0 Å for P, 0.0 Å for Au and 0.6 Å for Ba", "hse06_gap_eV": 0.77, "r2scan_rvv10_gap_without_spin_orbit_coupling_eV": 0.48, "spin_orbit_coupling_included": true, "bare_ionisation_energy_eV": 4.38, "bare_electron_affinity_eV": 3.61}, "film": {"formula": "ScS", "space_group": "Fm-3m", "lattice_lengths_A": [5.205, 5.205, 5.205], "face": "(100)", "cells_in_the_ending": 1, "outer_planes_before_relaxing": "ScS, ScS at 2.6 Å", "on_the_relaxed_bare_face": "each element's outermost atom lies at a depth of 0.0 Å for S and 0.3 Å for Sc", "note": "The lattice lengths are the unstrained crystal's, and the bare levels the strained film's.", "bare_work_function_eV": 2.78}, "fit": "9 cells of ScS(100) on 2 of BaAu₂P₄(111), with [011] along [1-10], in 124.0 Å² and 230 atoms; the film is strained by +1.9% and −0.2% in the plane and +0.0% along its normal", "values": {"electron_barrier_eV": 0.3, "hole_barrier_eV": 0.47, "work_of_separation_J_per_m2": 1.06, "shortest_distance_across_A": 2.61, "interface_dipole_eV": -1.12}, "standard_errors": {}, "definitions": {"electron_barrier_eV": "The substrate's conduction edge less the Fermi level.", "hole_barrier_eV": "The Fermi level less the substrate's valence edge.", "work_of_separation_J_per_m2": "The energy to part the interface into two relaxed slabs, with the film still strained.", "shortest_distance_across_A": "The shortest distance between an atom of the substrate and one of the film.", "interface_dipole_eV": "How far joining raises the film's levels against the substrate's, from where a common vacuum level puts them."}, "search": ["the learned potential PET-MAD, with D3's dispersion, relaxed 30 placings of 3 pairs of endings, and has a work of separation of 1.16 J/m² for this one", "BaAu₂P₄ ends, before relaxing and in one cell of its face, in Au, BaP at 0.4 Å, Au at 1.3 Å, P at 1.8 Å", "ScS ends, before relaxing and in one cell of its face, in ScS, ScS at 2.6 Å"], "other_endings": ["in the same DFT with BaAu₂P₄ ending in Au, BaP at 0.8 Å, Au at 1.7 Å, P at 2.2 Å, which ranks 0.16 J/m² behind: electron barrier 0.40 eV, hole barrier 0.36 eV, dipole −0.96 eV and work of separation 1.04 J/m², with a bare ionisation energy of 4.11 eV for BaAu₂P₄ and S–Au nearest across (its joined cell's furthest atom, of Au, moved 1.10 Å; less sure, for a field in a slab and states deep in a bare slab's gap)", "in the same DFT with BaAu₂P₄ ending in Ba, Au at 0.8 Å, P at 1.3 Å, Au at 2.1 Å, which ranks 0.46 J/m² behind: electron barrier 0.52 eV, hole barrier 0.24 eV, dipole −0.22 eV and work of separation 0.76 J/m², with a bare ionisation energy of 3.25 eV for BaAu₂P₄ and S–Au nearest across (its joined cell's furthest atom, of Au, moved 1.23 Å; less sure, for charge in r²SCAN's own bands, states deep in a bare slab's gap and a rearranged joined cell)"], "bonding": "shortest distance across 2.61 Å (Sc–Au, the film's atom first); contacts within 1.17 times their covalent radii and 0.7 Å of both atoms' shortest: Sc–Au 3.2 per nm² at 2.61–3.05 Å, Sc–P 5.6 per nm² at 2.63–2.79 Å, S–Au 0.8 per nm² at 2.80 Å, S–Ba 1.6 per nm² at 3.20–3.35 Å, Sc–Ba 0.8 per nm² at 3.51 Å", "structure": {"cell_A": [[-11.027, 0.0, 0.0], [3.587, -11.243, 0.0], [0.0, 0.0, 51.2]], "symbols": "Au P Ba Au P P P P P P Au Ba P Au Au P Ba Au P P P P P P Au Ba P Au Au P Ba Au P P P P P P Au Ba P Au Au P Ba Au P P P P P P Au Ba P Au Au P Ba Au P P P P P P Au Ba P Au Au P Ba Au P P P P P P Au Ba P Au Au P Ba Au P P P P P P Au Ba P Au Au P Ba Au P P P P P P Au Ba P Au Au P Ba Au P P P P P P Au Ba P Au Au P Ba Au P P P P P P Au Ba P Au Sc S Sc S Sc S Sc S Sc S Sc S Sc S Sc S Sc S Sc S Sc S Sc S Sc S Sc S Sc S Sc S Sc S Sc S Sc S Sc S Sc S Sc S Sc S Sc S Sc S Sc S Sc S Sc S Sc S Sc S Sc S Sc S Sc S Sc S Sc S Sc S Sc S Sc S Sc S Sc S Sc S Sc S Sc S Sc S Sc S", "substrate_atoms": 140, "positions_from_the_learned_potential_A": [[1.57, -7.77, 6.75], [-9.67, -2.05, 6.93], [-6.66, -6.15, 7.59], [-6.19, -2.71, 7.73], [-1.46, -10.05, 8.27], [-8.4, -2.73, 8.44], [1.29, -8.19, 9.06], [0.55, -10.23, 9.09], [-9.08, -4.62, 9.33], [-7.64, -8.42, 9.59], [-0.2, -4.48, 10.27], [-6.03, -0.98, 10.67], [-7.87, -4.9, 11.12], [0.38, -10.44, 11.46], [-7.8, -8.89, 11.87], [-8.33, -3.07, 12.3], [0.53, -6.94, 12.32], [0.53, -3.47, 13.15], [0.3, -11.14, 13.72], [-7.15, -3.51, 14.1], [-7.97, -9.15, 14.2], [-6.68, -0.03, 14.27], [-7.5, -5.68, 14.38], [-0.34, -9.29, 14.75], [1.36, -5.72, 15.32], [-9.67, -2.24, 16.15], [-0.81, -6.11, 16.17], [-6.91, -0.4, 16.59], [-0.57, -10.01, 16.99], [-6.67, -4.3, 17.41], [2.19, -8.17, 17.43], [-8.84, -4.7, 18.27], [-7.14, -1.13, 18.83], [0.03, -4.74, 19.21], [-0.79, -10.38, 19.31], [-10.53, -1.26, 19.39], [-0.33, -6.9, 19.49], [1.32, -10.51, 19.86], [-8.01, -6.94, 20.43], [-8.01, -3.47, 21.26], [0.86, -7.34, 21.28], [0.26, -1.63, 21.71], [1.1, -11.24, 22.1], [0.5, -5.53, 22.52], [-7.17, -9.4, 22.54], [-7.17, -5.92, 23.38], [0.04, -2.35, 23.94], [1.69, -5.96, 24.32], [-8.23, -0.37, 24.42], [-8.87, -2.49, 24.5], [1.34, -8.13, 24.6], [-6.12, -0.5, 24.97], [-0.83, -8.17, 25.54], [-6.34, -4.7, 26.38], [2.52, -8.57, 26.4], [-9.08, -2.69, 26.86], [-6.14, -1.14, 27.26], [2.05, -6.75, 27.54], [0.14, -10.68, 27.62], [-0.12, -7.32, 28.33], [-9.03, -3.23, 29.15], [-7.71, -7.17, 29.28], [-6.21, -1.4, 29.64], [-6.87, -3.48, 29.43], [-8.01, -9.33, 29.55], [-9.61, -1.42, 30.32], [0.87, -9.35, 30.46], [0.74, -5.79, 30.85], [-1.14, -9.69, 31.54], [-7.56, -4.27, 31.61], [-3.94, -7.77, 6.75], [-4.16, -2.05, 6.93], [-1.15, -6.15, 7.59], [-0.67, -2.71, 7.73], [-6.97, -10.05, 8.27], [-2.89, -2.73, 8.44], [-4.22, -8.19, 9.06], [-4.97, -10.23, 9.09], [-3.57, -4.62, 9.33], [-2.12, -8.42, 9.59], [-5.71, -4.48, 10.27], [-0.52, -0.98, 10.67], [-2.35, -4.9, 11.12], [-5.14, -10.44, 11.46], [-2.28, -8.89, 11.87], [-2.82, -3.07, 12.3], [-4.98, -6.94, 12.32], [-4.98, -3.47, 13.15], [-5.21, -11.14, 13.72], [-1.64, -3.51, 14.1], [-2.46, -9.15, 14.2], [-1.17, -0.03, 14.27], [-1.99, -5.68, 14.38], [-5.85, -9.29, 14.75], [-4.15, -5.72, 15.32], [-4.15, -2.24, 16.15], [-6.32, -6.11, 16.17], [-1.4, -0.4, 16.59], [-6.08, -10.01, 16.99], [-1.16, -4.3, 17.41], [-3.32, -8.17, 17.43], [-3.32, -4.7, 18.27], [-1.62, -1.13, 18.83], [-5.49, -4.74, 19.21], [-6.31, -10.38, 19.31], [-5.02, -1.26, 19.39], [-5.84, -6.9, 19.49], [-4.19, -10.51, 19.86], [-2.49, -6.94, 20.43], [-2.49, -3.47, 21.26], [-4.66, -7.34, 21.28], [-5.25, -1.63, 21.71], [-4.42, -11.24, 22.1], [-5.01, -5.53, 22.52], [-1.66, -9.4, 22.54], [-1.66, -5.92, 23.38], [-5.48, -2.35, 23.94], [-3.83, -5.96, 24.32], [-2.72, -0.37, 24.42], [-3.36, -2.49, 24.5], [-4.18, -8.13, 24.6], [-0.6, -0.5, 24.97], [-6.34, -8.17, 25.54], [-0.83, -4.7, 26.38], [-3.0, -8.57, 26.4], [-3.49, -2.78, 26.89], [-0.66, -1.11, 27.29], [-3.36, -6.79, 27.64], [-5.28, -10.6, 27.79], [-5.6, -7.2, 28.22], [-3.49, -3.34, 29.23], [-2.21, -7.25, 29.45], [-0.69, -1.4, 29.7], [-1.35, -3.52, 29.71], [-2.74, -9.31, 30.08], [-4.12, -1.5, 30.3], [-4.83, -9.32, 31.14], [-4.91, -6.0, 30.91], [-7.15, -9.63, 31.53], [-2.35, -4.24, 31.84], [-4.4, -4.87, 44.16], [-2.57, -6.75, 44.45], [-2.57, -6.74, 41.77], [-4.4, -4.87, 41.7], [-4.4, -4.87, 39.16], [-2.57, -6.74, 39.16], [-2.58, -6.75, 36.53], [-4.37, -4.85, 36.59], [-4.21, -4.69, 34.08], [-2.62, -6.84, 33.94], [-4.43, -8.62, 44.16], [-2.6, -10.49, 44.45], [-2.6, -10.49, 41.77], [-4.43, -8.62, 41.7], [-4.43, -8.61, 39.16], [-2.6, -10.49, 39.16], [-2.63, -10.52, 36.6], [-4.44, -8.63, 36.55], [-4.45, -8.72, 34.0], [-2.67, -10.61, 34.04], [-8.04, -1.12, 44.16], [-6.22, -3.0, 44.45], [-6.22, -3.0, 41.77], [-8.04, -1.12, 41.7], [-8.04, -1.12, 39.16], [-6.22, -2.99, 39.16], [-6.2, -3.0, 36.55], [-8.05, -1.16, 36.59], [-8.06, -1.24, 34.09], [-6.09, -2.89, 33.94], [-0.72, -4.87, 44.16], [1.1, -6.75, 44.45], [1.1, -6.74, 41.77], [-0.72, -4.87, 41.7], [-0.72, -4.87, 39.16], [1.1, -6.74, 39.16], [1.1, -6.72, 36.54], [-0.74, -4.87, 36.59], [-0.89, -4.77, 34.09], [1.05, -6.73, 33.89], [-0.75, -8.62, 44.16], [1.07, -10.49, 44.45], [1.07, -10.49, 41.77], [-0.75, -8.62, 41.7], [-0.75, -8.61, 39.16], [1.07, -10.49, 39.16], [1.09, -10.53, 36.53], [-0.75, -8.64, 36.54], [-0.81, -8.68, 33.92], [1.11, -10.5, 33.91], [-4.37, -1.12, 44.16], [-2.54, -3.0, 44.45], [-2.54, -3.0, 41.77], [-4.37, -1.12, 41.7], [-4.37, -1.12, 39.16], [-2.54, -2.99, 39.16], [-2.53, -2.95, 36.54], [-4.37, -1.1, 36.58], [-4.36, -0.86, 32.91], [-2.54, -2.63, 34.03], [-8.07, -4.87, 44.16], [-6.25, -6.75, 44.45], [-6.25, -6.74, 41.77], [-8.07, -4.87, 41.7], [-8.07, -4.87, 39.16], [-6.25, -6.74, 39.16], [-6.23, -6.72, 36.55], [-8.07, -4.86, 36.6], [-8.07, -4.86, 34.08], [-6.18, -6.72, 33.93], [-8.1, -8.62, 44.16], [-6.28, -10.49, 44.45], [-6.28, -10.49, 41.77], [-8.1, -8.62, 41.7], [-8.1, -8.61, 39.16], [-6.28, -10.49, 39.16], [-6.28, -10.53, 36.62], [-8.11, -8.62, 36.5], [-8.05, -8.68, 33.86], [-6.27, -10.64, 34.1], [-0.69, -1.12, 44.16], [-9.9, -3.0, 44.45], [-9.89, -3.0, 41.77], [-0.69, -1.12, 41.7], [-0.69, -1.12, 39.16], [-9.9, -2.99, 39.16], [-9.92, -3.01, 36.53], [-0.69, -1.12, 36.59], [-0.23, -0.9, 32.38], [-9.98, -2.98, 33.9]], "relaxed_positions_A": [[1.57, -7.77, 6.75], [-9.67, -2.05, 6.93], [-6.66, -6.15, 7.59], [-6.19, -2.71, 7.73], [-1.46, -10.05, 8.27], [-8.4, -2.73, 8.44], [1.29, -8.19, 9.06], [0.55, -10.23, 9.09], [-9.08, -4.62, 9.33], [-7.64, -8.42, 9.59], [-0.2, -4.48, 10.27], [-6.03, -0.98, 10.67], [-7.87, -4.9, 11.12], [0.38, -10.44, 11.46], [-7.8, -8.89, 11.87], [-8.33, -3.07, 12.3], [0.53, -6.94, 12.32], [0.53, -3.47, 13.15], [0.3, -11.14, 13.72], [-7.15, -3.51, 14.1], [-7.97, -9.15, 14.2], [-6.68, -0.03, 14.27], [-7.5, -5.68, 14.38], [-0.34, -9.29, 14.75], [1.36, -5.72, 15.32], [-9.67, -2.24, 16.15], [-0.81, -6.11, 16.17], [-6.91, -0.4, 16.59], [-0.57, -10.01, 16.99], [-6.67, -4.3, 17.41], [2.19, -8.17, 17.43], [-8.84, -4.7, 18.27], [-7.14, -1.13, 18.83], [0.03, -4.74, 19.21], [-0.79, -10.38, 19.31], [-10.53, -1.26, 19.39], [-0.33, -6.9, 19.49], [1.32, -10.51, 19.86], [-8.01, -6.94, 20.43], [-8.01, -3.47, 21.26], [0.86, -7.34, 21.28], [0.26, -1.63, 21.71], [1.1, -11.24, 22.1], [0.5, -5.53, 22.52], [-7.17, -9.4, 22.54], [-7.17, -5.92, 23.38], [0.04, -2.35, 23.94], [1.69, -5.96, 24.32], [-8.23, -0.37, 24.42], [-8.87, -2.49, 24.5], [1.34, -8.13, 24.6], [-6.12, -0.5, 24.97], [-0.83, -8.17, 25.54], [-6.34, -4.7, 26.38], [2.52, -8.57, 26.4], [-9.06, -2.7, 26.86], [-6.16, -1.16, 27.25], [2.06, -6.73, 27.54], [0.1, -10.68, 27.62], [-0.11, -7.3, 28.33], [-9.0, -3.25, 29.16], [-7.72, -7.14, 29.29], [-6.22, -1.4, 29.62], [-6.83, -3.52, 29.41], [-7.95, -9.31, 29.54], [-9.6, -1.42, 30.29], [0.89, -9.36, 30.41], [0.77, -5.79, 30.88], [-1.1, -9.63, 31.55], [-7.57, -4.29, 31.6], [-3.94, -7.77, 6.75], [-4.16, -2.05, 6.93], [-1.15, -6.15, 7.59], [-0.67, -2.71, 7.73], [-6.97, -10.05, 8.27], [-2.89, -2.73, 8.44], [-4.22, -8.19, 9.06], [-4.97, -10.23, 9.09], [-3.57, -4.62, 9.33], [-2.12, -8.42, 9.59], [-5.71, -4.48, 10.27], [-0.52, -0.98, 10.67], [-2.35, -4.9, 11.12], [-5.14, -10.44, 11.46], [-2.28, -8.89, 11.87], [-2.82, -3.07, 12.3], [-4.98, -6.94, 12.32], [-4.98, -3.47, 13.15], [-5.21, -11.14, 13.72], [-1.64, -3.51, 14.1], [-2.46, -9.15, 14.2], [-1.17, -0.03, 14.27], [-1.99, -5.68, 14.38], [-5.85, -9.29, 14.75], [-4.15, -5.72, 15.32], [-4.15, -2.24, 16.15], [-6.32, -6.11, 16.17], [-1.4, -0.4, 16.59], [-6.08, -10.01, 16.99], [-1.16, -4.3, 17.41], [-3.32, -8.17, 17.43], [-3.32, -4.7, 18.27], [-1.62, -1.13, 18.83], [-5.49, -4.74, 19.21], [-6.31, -10.38, 19.31], [-5.02, -1.26, 19.39], [-5.84, -6.9, 19.49], [-4.19, -10.51, 19.86], [-2.49, -6.94, 20.43], [-2.49, -3.47, 21.26], [-4.66, -7.34, 21.28], [-5.25, -1.63, 21.71], [-4.42, -11.24, 22.1], [-5.01, -5.53, 22.52], [-1.66, -9.4, 22.54], [-1.66, -5.92, 23.38], [-5.48, -2.35, 23.94], [-3.83, -5.96, 24.32], [-2.72, -0.37, 24.42], [-3.36, -2.49, 24.5], [-4.18, -8.13, 24.6], [-0.6, -0.5, 24.97], [-6.34, -8.17, 25.54], [-0.83, -4.7, 26.38], [-3.0, -8.57, 26.4], [-3.49, -2.79, 26.89], [-0.67, -1.11, 27.28], [-3.35, -6.79, 27.65], [-5.29, -10.61, 27.78], [-5.6, -7.15, 28.24], [-3.48, -3.34, 29.24], [-2.21, -7.24, 29.47], [-0.68, -1.4, 29.68], [-1.33, -3.52, 29.68], [-2.72, -9.32, 30.11], [-4.12, -1.46, 30.26], [-4.83, -9.32, 31.16], [-4.9, -5.98, 30.95], [-7.17, -9.57, 31.58], [-2.27, -4.23, 31.81], [-4.4, -4.86, 44.21], [-2.58, -6.73, 44.51], [-2.58, -6.73, 41.83], [-4.4, -4.86, 41.75], [-4.4, -4.86, 39.21], [-2.58, -6.73, 39.21], [-2.59, -6.74, 36.57], [-4.38, -4.84, 36.64], [-4.18, -4.69, 34.13], [-2.62, -6.82, 33.98], [-4.43, -8.61, 44.21], [-2.61, -10.48, 44.51], [-2.61, -10.48, 41.83], [-4.43, -8.61, 41.75], [-4.43, -8.6, 39.21], [-2.61, -10.48, 39.21], [-2.64, -10.53, 36.63], [-4.44, -8.62, 36.61], [-4.46, -8.67, 34.05], [-2.67, -10.58, 34.07], [-8.05, -1.11, 44.21], [-6.22, -2.99, 44.51], [-6.22, -2.99, 41.83], [-8.05, -1.11, 41.75], [-8.05, -1.11, 39.21], [-6.22, -2.98, 39.21], [-6.22, -2.97, 36.58], [-8.05, -1.14, 36.67], [-8.04, -1.21, 34.18], [-6.09, -2.89, 33.97], [-0.73, -4.86, 44.21], [1.1, -6.73, 44.51], [1.1, -6.73, 41.83], [-0.73, -4.86, 41.75], [-0.72, -4.86, 39.21], [1.1, -6.73, 39.21], [1.08, -6.73, 36.57], [-0.74, -4.85, 36.63], [-0.9, -4.76, 34.11], [1.05, -6.71, 33.92], [-0.75, -8.61, 44.21], [1.07, -10.48, 44.51], [1.07, -10.48, 41.83], [-0.76, -8.61, 41.75], [-0.75, -8.6, 39.21], [1.07, -10.48, 39.21], [1.09, -10.5, 36.56], [-0.76, -8.63, 36.6], [-0.83, -8.67, 33.98], [1.09, -10.5, 33.94], [-4.37, -1.11, 44.21], [-2.55, -2.99, 44.51], [-2.55, -2.99, 41.83], [-4.37, -1.11, 41.75], [-4.37, -1.11, 39.21], [-2.55, -2.98, 39.21], [-2.54, -2.93, 36.6], [-4.37, -1.09, 36.64], [-4.39, -0.83, 32.89], [-2.57, -2.64, 34.11], [-8.08, -4.86, 44.21], [-6.25, -6.73, 44.51], [-6.25, -6.73, 41.83], [-8.08, -4.86, 41.75], [-8.08, -4.86, 39.21], [-6.25, -6.73, 39.21], [-6.25, -6.74, 36.58], [-8.07, -4.85, 36.63], [-8.06, -4.86, 34.09], [-6.19, -6.7, 33.96], [-8.11, -8.61, 44.21], [-6.28, -10.48, 44.51], [-6.28, -10.48, 41.83], [-8.11, -8.61, 41.75], [-8.11, -8.6, 39.21], [-6.28, -10.48, 39.21], [-6.28, -10.52, 36.65], [-8.11, -8.61, 36.57], [-8.06, -8.65, 33.94], [-6.26, -10.6, 34.13], [-0.7, -1.11, 44.21], [-9.9, -2.99, 44.51], [-9.9, -2.99, 41.83], [-0.7, -1.11, 41.75], [-0.7, -1.11, 39.21], [-9.9, -2.98, 39.21], [-9.9, -2.97, 36.55], [-0.68, -1.1, 36.65], [-0.17, -0.85, 32.37], [-9.97, -2.96, 33.93]], "largest_force_eV_per_A": 0.055}, "notes_on_the_results": {"known_limit": "Against measurements of liquid metals on crystals with a gap, this method's works of separation did worse than predicting no change. They are those of ideal, clean faces, and can be many times the measured ones, above all on diamond, SiC and nitrides. Our DFT code often warns that a k-mesh, which is shifted off Γ, lacks the crystal's symmetry. For 107 bulk crystals with that warning, the HSE06 gaps were within 0.1 eV of VASP's. Its effect on the slabs is untested. ", "warnings": ["Alone, the slab of BaAu₂P₄ has states deep in its gap, as a face that isn't fully reconstructed does. Its bare levels, the dipole and the work may therefore be far from a real surface's, and so may the line-up where the crystals hardly bond.", "The joined cell has rearranged, moving an atom of Sc in ScS by 1.7 Å, and another search could end elsewhere.", "Alone, the slab of BaAu₂P₄ has rearranged, moving an atom of P by 1.5 Å. Its bare levels are that slab's, and the work is measured against it."]}, "run_times": ["structure search with the learned potential PET-MAD and D3 (230 atoms): 616 s on 16 vCPUs (AMD EPYC).", "r²SCAN+rVV10 potentials and edges of a bulk crystal in our DFT code (14 atoms): 11 s on 16 vCPUs (AMD EPYC).", "HSE06 band edges of a bulk crystal in our DFT code (14 atoms): 13 s on 16 vCPUs (AMD EPYC).", "r²SCAN+rVV10 relaxation of a slab in our DFT code, 7 runs (90 to 230 atoms): 46 to 1,576 s each on 16 vCPUs (AMD EPYC, Intel Xeon).", "r²SCAN+rVV10 single point of a slab in our DFT code, 3 runs (230 atoms): 416 to 521 s each on 60 vCPUs (AMD EPYC, Intel Xeon).", "r²SCAN+rVV10 single point of a slab in our DFT code, 4 runs (90 to 140 atoms): 69 to 675 s each on 16 vCPUs (Intel Xeon)."]}